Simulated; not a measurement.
{"material": "a (111) superlattice of perovskite CaTiO₃ and CaZrO₃, with 3 and 1 planes of cations in turn, stress-free", "wanted": "its energy against competing phases", "series": ["a (111) superlattice of perovskite CaTiO₃ and CaZrO₃, stress-free: the number of planes of each changes", "a (111) superlattice of perovskite CaTiO₃ and another oxide, with 3 and 1 planes of cations in turn, stress-free: that oxide changes"], "method": "Plane-wave PAW DFT in VASP 6.6.1 (a patched build, r10), at 0 K and without spin, in a neutral periodic cell, Ca₈Ti₆Zr₂O₂₄. It has a cutoff of 600 eV, mostly the GW potentials, a correction for Pulay stress, and 8 k-points, moved a quarter of a step off Γ. The learned potential PET-MAD searched for distortions from 34 shaken starts, and PBEsol relaxed its lowest 3 minima and went on from the lowest. Each functional relaxed the atoms and the lattice itself, and went on downhill wherever a vibration at Γ was unstable, alone or with a strain, whose stiffness was taken from the learned potential. So only distortions with this cell's period were tried. Each other phase has its own search and relaxations, in a cell and on a k-mesh of its own. HSE06's energies are for the r²SCAN+rVV10 structures, as PBEsol's on a fine k-mesh plus the hybrid's change from it on a coarse one.", "definitions": "A formula unit is that of the undoped host, CaTiO₃, with its share of any added or missing atoms. Energies have no zero-point or thermal part, and no surfaces. A cell's framework is the bonds of the cations on Ti's sites, up to 1.3 times each one's mean length. The cell counts as its phase while it keeps most of the ideal framework's bonds, gains few others, and keeps roughly its shape, so it may be tilted, distorted, or rebuilt around a dopant. Coordinations are Hoppe's effective ones. Other compounds of these elements, which weren't tried, may lie lower.", "known_errors": ["These energies have no check against measurements for such oxides.", "No superlattice has a check against measurements.", "In four cases, finer k-meshes moved these energies by up to 1.5 meV per formula unit (6% of that difference), and HSE06's by up to 4 meV (1% of that one).", "The learned potential slightly favours polar forms. Of the first 135 cells that were searched again from another seed, two ended lower, by 1 and 4 meV per formula unit. "], "a_formula_unit_could_split_into": {"perovskite CaTiO₃": 0.75, "perovskite CaZrO₃": 0.25}, "its energy over the compounds into which it could split, in meV per formula unit": {"r²SCAN+rVV10": 56.0, "PBEsol": 50.8, "LDA": 54.0, "HSE06": 55.9, "methods_agree_on_the_sign": "yes"}, "each_phase_in_r²SCAN+rVV10": {"perovskite": {"space_group": "P2_1/c", "a_b_c_A": [3.863, 3.863, 3.851], "volume_per_formula_unit_A3": 57.46, "mean_bond_A_and_coordination": {"Ca": [2.453, 7.2], "Ti": [1.962, 6.0], "Zr": [2.074, 6.0]}, "framework's_bonds": {"ideal": 48, "lost": 0, "new": 0}, "largest_shift_from_an_ideal_site_A": 0.57, "HSE06_gap_eV": 4.22}, "perovskite CaTiO₃": {"space_group": "Pnma", "a_b_c_A": [3.813, 3.813, 3.802], "volume_per_formula_unit_A3": 55.25, "mean_bond_A_and_coordination": {"Ca": [2.462, 7.7], "Ti": [1.953, 6.0]}, "framework's_bonds": {"ideal": 24, "lost": 0, "new": 0}, "largest_shift_from_an_ideal_site_A": 0.44, "HSE06_gap_eV": 3.97}, "perovskite CaZrO₃": {"space_group": "Pnma", "a_b_c_A": [4.003, 4.003, 3.995], "volume_per_formula_unit_A3": 63.97, "mean_bond_A_and_coordination": {"Ca": [2.438, 6.3], "Zr": [2.098, 6.0]}, "framework's_bonds": {"ideal": 24, "lost": 0, "new": 0}, "largest_shift_from_an_ideal_site_A": 0.65, "HSE06_gap_eV": 5.68}}, "run_times": ["a search with the learned potential PET-MAD, 3 runs (20 to 40 atoms): 64 to 116 s each on 16 vCPUs (AMD EPYC, Intel Xeon).", "PBEsol relaxation in VASP, 4 runs (40 atoms): 231 to 443 s each on 32 vCPUs (AMD EPYC).", "PBEsol forces on displaced atoms in VASP, 4 runs (40 atoms): 1,333 to 1,666 s each on 32 vCPUs (AMD EPYC).", "r²SCAN+rVV10 relaxation in VASP (40 atoms): 1,503 s on 32 vCPUs (AMD EPYC).", "PBEsol permittivity and Born charges by perturbation theory in VASP, 2 runs (40 atoms): 1,799 to 2,014 s each on 32 vCPUs (AMD EPYC).", "r²SCAN+rVV10 forces on displaced atoms in VASP, 4 runs (40 atoms): 759 to 1,205 s each on 32 vCPUs (AMD EPYC, Intel Xeon).", "r²SCAN+rVV10 relaxation under constant forces in VASP (40 atoms): 1,835 s on 32 vCPUs (AMD EPYC).", "r²SCAN+rVV10 levels on a fine mesh in VASP (40 atoms): 832 s on 32 vCPUs (AMD EPYC).", "PBEsol relaxation under constant forces in VASP (40 atoms): 428 s on 32 vCPUs (AMD EPYC).", "PBEsol levels on a fine mesh in VASP, 2 runs (40 atoms): 497 to 728 s each on 32 vCPUs (AMD EPYC).", "LDA relaxation in VASP (40 atoms): 231 s on 32 vCPUs (Intel Xeon).", "LDA forces on displaced atoms in VASP, 2 runs (40 atoms): 609 to 1,084 s each on 32 vCPUs (AMD EPYC, Intel Xeon).", "LDA permittivity and Born charges by perturbation theory in VASP (40 atoms): 1,257 s on 32 vCPUs (AMD EPYC).", "LDA relaxation under constant forces in VASP (40 atoms): 301 s on 32 vCPUs (AMD EPYC).", "LDA levels on a fine mesh in VASP (40 atoms): 471 s on 32 vCPUs (AMD EPYC).", "HSE06 single point in VASP, 3 runs (20 to 40 atoms): 455 to 1,346 s each on 32 vCPUs (AMD EPYC).", "dielectric-dependent hybrid single point in VASP (40 atoms): 817 s on 32 vCPUs (Intel Xeon).", "PBEsol relaxation in VASP, 4 runs (20 atoms): 86 to 145 s each on 16 vCPUs (AMD EPYC, Intel Xeon).", "PBEsol forces on displaced atoms in VASP, 4 runs (20 atoms): 560 to 636 s each on 16 vCPUs (AMD EPYC).", "r²SCAN+rVV10 relaxation in VASP, 2 runs (20 atoms): 630 to 686 s each on 16 vCPUs (AMD EPYC).", "PBEsol permittivity and Born charges by perturbation theory in VASP, 2 runs (20 atoms): 764 to 872 s each on 16 vCPUs (AMD EPYC).", "r²SCAN+rVV10 forces on displaced atoms in VASP, 5 runs (20 atoms): 498 to 1,066 s each on 16 vCPUs (AMD EPYC, Intel Xeon).", "LDA relaxation in VASP, 2 runs (20 atoms): 141 to 154 s each on 16 vCPUs (AMD EPYC).", "LDA forces on displaced atoms in VASP, 3 runs (20 atoms): 151 to 623 s each on 16 vCPUs (AMD EPYC).", "PBEsol levels on a fine mesh in VASP, 2 runs (20 atoms): 107 to 126 s each on 16 vCPUs (AMD EPYC, Intel Xeon)."]}